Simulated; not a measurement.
{"formula": "NaLaEuF6", "space_group": "P3", "property": "magnetic ground state among collinear orders", "method": {"name": "r²SCAN", "program": "dft", "known_error": "On compounds whose moments are Eu's in our tests, it told rightly whether a magnet has a net moment or is an antiferromagnet in 40 of 65, gave a net moment to 25 of the 51 antiferromagnets, and gave moments to all 6 that have no magnetic order. Its competing phases and elements may have used any of our builds. Put on one zero, their energies agreed within 0.13 meV per atom in nine of ten, but about one magnetic run in fifty ended in another state."}, "notes": ["The moments are spins alone, and a site's is that within a sphere whose radius is about 0.4 of its atom's shortest bond.", "r²SCAN can make the volume of a compound of divalent Eu 5% too small.", "r²SCAN puts europium's filled 4f states too high, so the real gap may be much wider than r²SCAN's."], "caution": "Some of these results are doubtful; see the notes after them.", "structure": {"cell": {"a": 6.177, "c": 3.846}, "sites": [["Na", "1a", 0, 0, 0], ["La", "1b", "1/3", "2/3", 0.2826], ["Eu", "1c", "2/3", "1/3", 0.7649], ["F", "3d", 0.094, 0.3908, 0.7809], ["F", "3d", 0.3766, 0.2996, 0.2666]], "relaxed_in": "r²SCAN", "starting_structure": "a guess, made by putting other elements into another crystal's structure, and relaxing or resizing it with learned potentials"}, "values": {"magnetic_order": "ferromagnetic", "kind_of_order_is_decided_in_this_method": false, "net_moment_μB_per_formula_unit": 7.0, "magnetisation_T": 0.64, "site_moments_μB": {"Eu": 6.76}, "list_of_orders": [{"order": "parallel spins", "energy_meV_per_magnetic_atom": 0}, {"order": "spins opposed in all of the Eu–Eu pairs at 3.85 Å and none at 6.18 Å", "energy_meV_per_magnetic_atom": 0.1}, {"order": "spins opposed in none of the Eu–Eu pairs at 3.85 Å and 2/3 at 6.18 Å", "energy_meV_per_magnetic_atom": 0.2}, {"order": "spins opposed in half of the Eu–Eu pairs at 3.85 Å and 2/3 at 6.18 Å", "energy_meV_per_magnetic_atom": 0.2}]}, "ground_state": {"method": "r²SCAN", "program": "dft", "energy_above_hull_meV_per_atom": 0}, "notes_on_the_results": {"notes": ["By their coarse meshes of k-points, the list's energies can be several meV off.", "The lowest orders that were compared lie within 1 meV per magnetic atom of each other, so in this method the crystal would order only below about 10 K, if at all, unless other pairs of spins couple more strongly.", "The magnetic order is undecided, since the lowest states are too close to rank with confidence. One of them has opposed spins and no net moment, and the values are for another.", "This is the lowest state found from six collinear starts. The list's distances and energies, per Eu, are from rougher runs with fewer k-points, on the structure relaxed from parallel spins. With the full k-points, and relaxed only where that promised a gain, the best other state lies 0.1 meV per Eu higher. The list leaves out further states, from +0.2 up."]}}